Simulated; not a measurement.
{"series": "Single impacts of O at 5 eV on amorphous Si₃N₄, along the normal, aimed at point 1 of an evenly scattered sequence", "what_changes": "the surface's ending or coverage, and with it the atoms at the aim", "about": "These values are gathered from the members' own records, and the series may have further members that aren't given here. A pair of members is compared in the methods that have both. The methods disagree on it if two put it in opposite orders, each by more than any stated margin, and it's otherwise too close to tell if one is within that margin. Signs are counted likewise. A percentage is null where the mean size is within the margin. Agreement between methods doesn't show that they're right.", "quantities": [{"quantity": "the share of its energy that the projectile takes away, in %", "methods_and_checks": ["Each value is from one trajectory of a neutral atom into a slab at rest, by Born–Oppenheimer dynamics in VASP in the functional that is named. It hasn't been checked against measurements. The periodic cells are small, which can change what leaves and the damage. Such cells were tested against much larger ones with Ar, on a learned potential. Where either cell lost an atom off its top, both lost as many in about 70%. The counts of broken bonds differed by 28% of their mean. Bonds are judged by distance."], "members": [{"member": "a rearranged form of amorphous Si₃N₄ with F and NH", "note": "In r²SCAN: The O stays, and once relaxed lies 0.2 Å above the host's top, bonded to 1 Si and 1 N (1.59 to 1.66 Å). Nothing leaves within 252 fs. Once relaxed, atoms of the slab that have moved by over 1 Å: 1 Si, 1 N and 2 H (the deepest began 1.4 Å beneath the host's top). The furthest move is 1.53 Å. Bonds between its remaining atoms that are broken: 1 Si–N. New ones: 1 Si–N (2.01 Å). Its own record lists a doubt.", "r²SCAN": 0.0}, {"member": "a rearranged form of amorphous Si₃N₄ with NH₂ and NH", "note": "In r²SCAN: The O stays, and once relaxed lies 4.0 Å beneath the host's top, bonded to 1 Si and 1 N (1.45 to 1.64 Å). Nothing leaves within 274 fs. Once relaxed, atoms of the slab that have moved by over 1 Å: none. The furthest move is 0.61 Å. Bonds between its remaining atoms that are broken: 1 Si–N. New ones: none. Its own record lists a doubt.", "r²SCAN": 0.0}]}, {"quantity": "the projectile's greatest depth beneath the top layer of Si atoms, in Å", "methods_and_checks": ["Each value is from one trajectory of a neutral atom into a slab at rest, by Born–Oppenheimer dynamics in VASP in the functional that is named. It hasn't been checked against measurements. That layer's height is the one above which the slab at rest has about one such atom per 30 Å²."], "members": [{"member": "a rearranged form of amorphous Si₃N₄ with F and NH", "note": "Its highest Si, which is bonded to 3 N and 1 F, lies 0.5 Å above that layer, and its highest atom of any kind 2.0 Å. Its own record lists a doubt.", "r²SCAN": -1.19}, {"member": "a rearranged form of amorphous Si₃N₄ with NH₂ and NH", "note": "Its highest Si, which is bonded to 4 N, lies 1.3 Å above that layer, and its highest atom of any kind 3.6 Å. Its own record lists a doubt.", "r²SCAN": 1.58}]}, {"quantity": "the greatest kinetic energy of any of the slab's atoms, in eV", "methods_and_checks": ["Each value is from one trajectory of a neutral atom into a slab at rest, by Born–Oppenheimer dynamics in VASP in the functional that is named. It hasn't been checked against measurements."], "members": [{"member": "a rearranged form of amorphous Si₃N₄ with F and NH", "note": "Its own record lists a doubt.", "r²SCAN": 1.84}, {"member": "a rearranged form of amorphous Si₃N₄ with NH₂ and NH", "note": "Its own record lists a doubt.", "r²SCAN": 1.49}]}, {"quantity": "the potential energy at the step with the greatest force on the projectile, in eV", "methods_and_checks": ["Single points in VASP on structures from one r²SCAN trajectory for each member, counted from the slab at rest and the projectile far away. All the methods share those structures, and what an impact leaves is partly chance, so their agreement doesn't make a jump between members a trend. No such energy has been checked against a measurement."], "members": [{"member": "a rearranged form of amorphous Si₃N₄ with F and NH", "note": "Its own record lists a doubt.", "r²SCAN": 1.36, "r²SCAN+rVV10": 1.26, "PBEsol": 0.61, "RPBE": 1.78}, {"member": "a rearranged form of amorphous Si₃N₄ with NH₂ and NH", "note": "Its own record lists a doubt.", "r²SCAN": 0.88, "r²SCAN+rVV10": 0.76, "PBEsol": 0.02, "RPBE": 1.31}], "agreement": {"margin": 0.2, "all methods": {"on_each_member's_sign": {"agree": 1, "disagree": 0, "too_close_to_tell": 1}, "on_each_pair's_order": {"agree": 1, "disagree": 0}}, "r²SCAN+rVV10 against r²SCAN": {"on_each_member's_sign": {"agree": 2, "disagree": 0}, "on_each_pair's_order": {"agree": 1, "disagree": 0}, "mean_difference": -0.11, "mean_absolute_difference_as_percent_of_the_mean_size": 9.8, "mean_absolute_difference_in_changes_between_members_as_percent_of_their_mean_size": 4.2}, "PBEsol against r²SCAN": {"on_each_member's_sign": {"agree": 1, "disagree": 0, "too_close_to_tell": 1}, "on_each_pair's_order": {"agree": 1, "disagree": 0}, "mean_difference": -0.805, "mean_absolute_difference_as_percent_of_the_mean_size": 71.9, "mean_absolute_difference_in_changes_between_members_as_percent_of_their_mean_size": 22.9}, "RPBE against r²SCAN": {"on_each_member's_sign": {"agree": 2, "disagree": 0}, "on_each_pair's_order": {"agree": 1, "disagree": 0}, "mean_difference": 0.425, "mean_absolute_difference_as_percent_of_the_mean_size": 37.9, "mean_absolute_difference_in_changes_between_members_as_percent_of_their_mean_size": 2.1}}}, {"quantity": "the lasting energy of the relaxed slab and of all that left it, in eV", "methods_and_checks": ["Single points in VASP on structures from one r²SCAN trajectory for each member, counted from the slab at rest and the projectile far away. All the methods share those structures, and what an impact leaves is partly chance, so their agreement doesn't make a jump between members a trend. No such energy has been checked against a measurement. The periodic cells are small, which can change what leaves and the damage. Such cells were tested against much larger ones with Ar, on a learned potential. Where either cell lost an atom off its top, both lost as many in about 70%. The counts of broken bonds differed by 28% of their mean. Bonds are judged by distance."], "members": [{"member": "a rearranged form of amorphous Si₃N₄ with F and NH", "note": "Its own record lists a doubt.", "r²SCAN": -1.04, "r²SCAN+rVV10": -1.13, "PBEsol": -1.87, "RPBE": -1.23}, {"member": "a rearranged form of amorphous Si₃N₄ with NH₂ and NH", "note": "Its own record lists a doubt.", "r²SCAN": -1.46, "r²SCAN+rVV10": -1.56, "PBEsol": -2.21, "RPBE": -1.05}], "agreement": {"margin": 0.3, "all methods": {"on_each_member's_sign": {"agree": 2, "disagree": 0}, "on_each_pair's_order": {"agree": 0, "disagree": 0, "too_close_to_tell": 1}}, "r²SCAN+rVV10 against r²SCAN": {"on_each_member's_sign": {"agree": 2, "disagree": 0}, "on_each_pair's_order": {"agree": 1, "disagree": 0}, "mean_difference": -0.095, "mean_absolute_difference_as_percent_of_the_mean_size": 7.6, "mean_absolute_difference_in_changes_between_members_as_percent_of_their_mean_size": 2.4}, "PBEsol against r²SCAN": {"on_each_member's_sign": {"agree": 2, "disagree": 0}, "on_each_pair's_order": {"agree": 1, "disagree": 0}, "mean_difference": -0.79, "mean_absolute_difference_as_percent_of_the_mean_size": 63.2, "mean_absolute_difference_in_changes_between_members_as_percent_of_their_mean_size": 19.0}, "RPBE against r²SCAN": {"on_each_member's_sign": {"agree": 2, "disagree": 0}, "on_each_pair's_order": {"agree": 0, "disagree": 0, "too_close_to_tell": 1}, "mean_difference": 0.11, "mean_absolute_difference_as_percent_of_the_mean_size": 24.0, "mean_absolute_difference_in_changes_between_members_as_percent_of_their_mean_size": 142.9}}}]}